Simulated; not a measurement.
{"series": "Thermal ALD from Ru(chd)(CO)3 and Al(CH3)3 and then H2", "what_changes": "the film or its face", "about": "These values are gathered from the members' own records, and the series may have further members that aren't given here. A pair of members is compared in the methods that have both. The methods disagree on it if two put it in opposite orders, each by more than any stated margin, and it's otherwise too close to tell if one is within that margin. Signs are counted likewise. A percentage is null where the mean size is within the margin. Agreement between methods doesn't show that they're right.", "quantities": [{"quantity": "the lowest temperature at which the precursor by itself goes on depositing its metal, or a carbide, nitride, oxide or phosphide of it, in K", "methods_and_checks": ["Our own mean-field simulations of thermal ALD on one face of the film, every 25 °C from 50 to 650 °C, with rate constants from plane-wave DFT: rev-vdW-DF2's structures and vibrations, and each functional's single points. Doses are 10 Pa of the precursor for 2 s and 100 Pa of each co-reactant for 10 s. optB88-vdW is close kin to rev-vdW-DF2, and RPBE has no dispersion, which can give a molecule a false barrier to landing. The model has only the film's own surface and buries free carbon only where a quantity says so, so it can miss the decomposition that ends a real window. It assumes that by-products never return, so that an uphill cycle can run, that a dose of Si or B limits itself, and that just one layer of a compound film can react in a cycle, and mixes freely. It also assumes that H and a co-reactant's own species don't crowd the precursor's, though in DFT's layers they do. Many windows rest on that, so a note gives rev-vdW-DF2's value with shared crowding where it differs. Each cycle has its own list of steps, whose choice can change a carbon-bearing precursor's growth hundreds of times, and decide whether there is any. A full layer can jam, since a step's products need their whole size in it, which can give a false lack of growth. Growth can be very sensitive to those sizes: making one residue 7% smaller cut one cycle's a hundredfold, and giving fragments that differ only in H their own sizes, in place of one, moved some onsets by over 200 K, in several functionals alike. Growth counts as the film's where it's near its composition, the precursor doesn't go on depositing with its residues, and no one foreign solid stays favoured, with over one atom a nm² of its foreign elements on the face, through all the doses (in unlimited growth, the precursor's) of the last cycle, or of most of the last ones where they swing. One usually is after some dose, so a real film may be impure. Growth doesn't count as self-limited where a longer dose of the precursor, or of a co-reactant with Al or Zn, was found to raise the deposit steeply, to several layers. All four functionals put every checked deposition from a halide, a carbonyl or RuO4 too far uphill, by about half of its enthalpy's mean size, so a lack of growth, or etching, may be false even where they agree. This model missed our pass mark against published processes (70% of each outcome right, and temperatures within 50 K, better than guessing their median and 75% in order). So did an earlier version, whose cases guided its changes. It ran at its own doses, on flat faces, and is fitted to no case, but wasn't built blind to any. Growth counted, self-limited or not, at any temperature that the paper tried, unless one foreign solid stayed favoured. The figures are rev-vdW-DF2's. Its new cases are too few for a pass. Of 6 processes that grew the metal, it grew it in 3, but all of those are just old cases with one more dose. In 6 that grew an oxide or a nitride, it grew no metal, but nothing else either. For 7 precursors, its temperatures of decomposition were a mean 219 K from the published ones (42% of the absolute temperature; +162 K with its sign), or 120 K (23%; +40 K) if their carbon can become graphite, against 85 K for guessing their median. Many of the published ones are only upper bounds, and one is disputed. On the old cases, which are no test of the changes, it grew the metal in 19 of the 24 that did (RPBE in 4, and rev-vdW-DF2 in 2 if every adsorbate crowds every other), and wrongly in 3 of the 11 that didn't. It was off by 78 K (16%; +58 K) in 18 lowest reported temperatures of growth, against 47 K for guessing, and by 267 K (50%; +255 K) in 8 of decomposition, or 126 K (24%; +37 K) with graphite, against 86 K. Temperatures outside 50 to 650 °C count as those ends, and without graphite 9 of the 15 precursors didn't decompose below 650 °C. Most of the processes that grew the metal burn the ligands of Ru, Rh or Ir, and none confirms the model's growth from a chloride, or of a silicide or an aluminide. The model also missed our pass mark on published processes for Co, Cu, Ni, Pt, W and four nitrides, with no silicide or aluminide among them. They were listed beforehand, but the model was then changed after runs on closely related cycles, and a few weren't calculated. In rev-vdW-DF2 it grew the metal in 13 of 15 that did (7 if every adsorbate crowds every other, and 4 in RPBE), though two of those were only a Cu precursor's own decomposition. The count stayed at 13 until more of nitrogen's steps were added, which made it 14, but that came after these results had been seen, so the gain is no test. It grew the metal in just 2 of 12 more that had been set aside as poorer tests. It grew a conducting nitride in 2 of 10 that did, and only from 450 °C. Of 28 that gave an oxide, another nitride or nothing, it wrongly grew the conductor in 11 (4 with that crowding), and nothing in 14. With O₂ or O₃ as the only co-reactant, all 12 processes of Co, Cu, Ni and W really gave oxides, but it gave the metal in 7. It was off by a mean 122 K (23% of the absolute temperature; +89 K with its sign) in 11 lowest reported temperatures of growth, most of all on the nitrides, against 79 K for guessing their median. In 11 temperatures of decomposition, many only bounds and none on Cu or Ni, it was off by 264 K (51%; +264 K), or 135 K (26%; +84 K) with graphite, against 66 K. Those figures count as 650 °C the 2 that didn't grow below that, and the 7 that didn't decompose (1 with graphite)."], "members": [{"member": "RuAl(100)", "note": "No temperature can be given in RPBE. Any metal from the precursor by itself grows at this compound face's rates, though it would soon cover the face, so such growth may be false. The precursor's carbon has no sink in the model's main runs, so any that stays shuts the face, and limits the growth by assumption. A lack of deposition by the precursor alone, or a window's upper end, is therefore no sign that it's stable. In the other limit, if its carbon can also become graphite with no barrier, which may be too easy, the precursor alone first goes on depositing at 425 °C in rev-vdW-DF2. Only bare C atoms and chains become graphite, so any other fragments can jam the face, and delay that by over 100 K.", "rev-vdW-DF2": 698.0, "r²SCAN+rVV10": 773.0, "optB88-vdW": 698.0}, {"member": "RuAl(110)", "note": "Any metal from the precursor by itself grows at this compound face's rates, though it would soon cover the face, so such growth may be false. The precursor's carbon has no sink in the model's main runs, so any that stays shuts the face, and limits the growth by assumption. A lack of deposition by the precursor alone, or a window's upper end, is therefore no sign that it's stable. In the other limit, if its carbon can also become graphite with no barrier, which may be too easy, the precursor alone first goes on depositing at 175 °C in rev-vdW-DF2. Only bare C atoms and chains become graphite, so any other fragments can jam the face, and delay that by over 100 K.", "rev-vdW-DF2": 473.0, "r²SCAN+rVV10": 498.0, "optB88-vdW": 423.0, "RPBE": 448.0}], "agreement": {"margin": 25.0, "all methods but RPBE": {"on_each_member's_sign": {"agree": 2, "disagree": 0}, "on_each_pair's_order": {"agree": 1, "disagree": 0}}, "all methods": {"on_each_member's_sign": {"agree": 2, "disagree": 0}, "on_each_pair's_order": {"agree": 1, "disagree": 0}}, "r²SCAN+rVV10 against rev-vdW-DF2": {"on_each_member's_sign": {"agree": 2, "disagree": 0}, "on_each_pair's_order": {"agree": 1, "disagree": 0}, "mean_difference": 50.0, "mean_absolute_difference_as_percent_of_the_mean_size": 8.5, "mean_absolute_difference_in_changes_between_members_as_percent_of_their_mean_size": 22.2}, "optB88-vdW against rev-vdW-DF2": {"on_each_member's_sign": {"agree": 2, "disagree": 0}, "on_each_pair's_order": {"agree": 1, "disagree": 0}, "mean_difference": -25.0, "mean_absolute_difference_as_percent_of_the_mean_size": 4.3, "mean_absolute_difference_in_changes_between_members_as_percent_of_their_mean_size": 22.2}}}, {"quantity": "the lowest temperature at which the precursor by itself goes on depositing if its carbon can also become graphite with no barrier, in K", "methods_and_checks": ["Our own mean-field simulations of thermal ALD on one face of the film, every 25 °C from 50 to 650 °C, with rate constants from plane-wave DFT: rev-vdW-DF2's structures and vibrations, and each functional's single points. Doses are 10 Pa of the precursor for 2 s and 100 Pa of each co-reactant for 10 s. optB88-vdW is close kin to rev-vdW-DF2, and RPBE has no dispersion, which can give a molecule a false barrier to landing. The model has only the film's own surface and buries free carbon only where a quantity says so, so it can miss the decomposition that ends a real window. It assumes that by-products never return, so that an uphill cycle can run, that a dose of Si or B limits itself, and that just one layer of a compound film can react in a cycle, and mixes freely. It also assumes that H and a co-reactant's own species don't crowd the precursor's, though in DFT's layers they do. Many windows rest on that, so a note gives rev-vdW-DF2's value with shared crowding where it differs. Each cycle has its own list of steps, whose choice can change a carbon-bearing precursor's growth hundreds of times, and decide whether there is any. A full layer can jam, since a step's products need their whole size in it, which can give a false lack of growth. Growth can be very sensitive to those sizes: making one residue 7% smaller cut one cycle's a hundredfold, and giving fragments that differ only in H their own sizes, in place of one, moved some onsets by over 200 K, in several functionals alike. Growth counts as the film's where it's near its composition, the precursor doesn't go on depositing with its residues, and no one foreign solid stays favoured, with over one atom a nm² of its foreign elements on the face, through all the doses (in unlimited growth, the precursor's) of the last cycle, or of most of the last ones where they swing. One usually is after some dose, so a real film may be impure. Growth doesn't count as self-limited where a longer dose of the precursor, or of a co-reactant with Al or Zn, was found to raise the deposit steeply, to several layers. All four functionals put every checked deposition from a halide, a carbonyl or RuO4 too far uphill, by about half of its enthalpy's mean size, so a lack of growth, or etching, may be false even where they agree. This model missed our pass mark against published processes (70% of each outcome right, and temperatures within 50 K, better than guessing their median and 75% in order). So did an earlier version, whose cases guided its changes. It ran at its own doses, on flat faces, and is fitted to no case, but wasn't built blind to any. Growth counted, self-limited or not, at any temperature that the paper tried, unless one foreign solid stayed favoured. The figures are rev-vdW-DF2's. Its new cases are too few for a pass. Of 6 processes that grew the metal, it grew it in 3, but all of those are just old cases with one more dose. In 6 that grew an oxide or a nitride, it grew no metal, but nothing else either. For 7 precursors, its temperatures of decomposition were a mean 219 K from the published ones (42% of the absolute temperature; +162 K with its sign), or 120 K (23%; +40 K) if their carbon can become graphite, against 85 K for guessing their median. Many of the published ones are only upper bounds, and one is disputed. On the old cases, which are no test of the changes, it grew the metal in 19 of the 24 that did (RPBE in 4, and rev-vdW-DF2 in 2 if every adsorbate crowds every other), and wrongly in 3 of the 11 that didn't. It was off by 78 K (16%; +58 K) in 18 lowest reported temperatures of growth, against 47 K for guessing, and by 267 K (50%; +255 K) in 8 of decomposition, or 126 K (24%; +37 K) with graphite, against 86 K. Temperatures outside 50 to 650 °C count as those ends, and without graphite 9 of the 15 precursors didn't decompose below 650 °C. Most of the processes that grew the metal burn the ligands of Ru, Rh or Ir, and none confirms the model's growth from a chloride, or of a silicide or an aluminide. The model also missed our pass mark on published processes for Co, Cu, Ni, Pt, W and four nitrides, with no silicide or aluminide among them. They were listed beforehand, but the model was then changed after runs on closely related cycles, and a few weren't calculated. In rev-vdW-DF2 it grew the metal in 13 of 15 that did (7 if every adsorbate crowds every other, and 4 in RPBE), though two of those were only a Cu precursor's own decomposition. The count stayed at 13 until more of nitrogen's steps were added, which made it 14, but that came after these results had been seen, so the gain is no test. It grew the metal in just 2 of 12 more that had been set aside as poorer tests. It grew a conducting nitride in 2 of 10 that did, and only from 450 °C. Of 28 that gave an oxide, another nitride or nothing, it wrongly grew the conductor in 11 (4 with that crowding), and nothing in 14. With O₂ or O₃ as the only co-reactant, all 12 processes of Co, Cu, Ni and W really gave oxides, but it gave the metal in 7. It was off by a mean 122 K (23% of the absolute temperature; +89 K with its sign) in 11 lowest reported temperatures of growth, most of all on the nitrides, against 79 K for guessing their median. In 11 temperatures of decomposition, many only bounds and none on Cu or Ni, it was off by 264 K (51%; +264 K), or 135 K (26%; +84 K) with graphite, against 66 K. Those figures count as 650 °C the 2 that didn't grow below that, and the 7 that didn't decompose (1 with graphite)."], "members": [{"member": "RuAl(100)", "note": "No temperature can be given in RPBE. Any metal from the precursor by itself grows at this compound face's rates, though it would soon cover the face, so such growth may be false. The precursor's carbon has no sink in the model's main runs, so any that stays shuts the face, and limits the growth by assumption. A lack of deposition by the precursor alone, or a window's upper end, is therefore no sign that it's stable. In the other limit, if its carbon can also become graphite with no barrier, which may be too easy, the precursor alone first goes on depositing at 425 °C in rev-vdW-DF2. Only bare C atoms and chains become graphite, so any other fragments can jam the face, and delay that by over 100 K.", "rev-vdW-DF2": 698.0, "r²SCAN+rVV10": 773.0, "optB88-vdW": 698.0}, {"member": "RuAl(110)", "note": "Any metal from the precursor by itself grows at this compound face's rates, though it would soon cover the face, so such growth may be false. The precursor's carbon has no sink in the model's main runs, so any that stays shuts the face, and limits the growth by assumption. A lack of deposition by the precursor alone, or a window's upper end, is therefore no sign that it's stable. In the other limit, if its carbon can also become graphite with no barrier, which may be too easy, the precursor alone first goes on depositing at 175 °C in rev-vdW-DF2. Only bare C atoms and chains become graphite, so any other fragments can jam the face, and delay that by over 100 K.", "rev-vdW-DF2": 448.0, "r²SCAN+rVV10": 473.0, "optB88-vdW": 423.0, "RPBE": 448.0}], "agreement": {"margin": 25.0, "all methods but RPBE": {"on_each_member's_sign": {"agree": 2, "disagree": 0}, "on_each_pair's_order": {"agree": 1, "disagree": 0}}, "all methods": {"on_each_member's_sign": {"agree": 2, "disagree": 0}, "on_each_pair's_order": {"agree": 1, "disagree": 0}}, "r²SCAN+rVV10 against rev-vdW-DF2": {"on_each_member's_sign": {"agree": 2, "disagree": 0}, "on_each_pair's_order": {"agree": 1, "disagree": 0}, "mean_difference": 50.0, "mean_absolute_difference_as_percent_of_the_mean_size": 8.7, "mean_absolute_difference_in_changes_between_members_as_percent_of_their_mean_size": 20.0}, "optB88-vdW against rev-vdW-DF2": {"on_each_member's_sign": {"agree": 2, "disagree": 0}, "on_each_pair's_order": {"agree": 1, "disagree": 0}, "mean_difference": -12.5, "mean_absolute_difference_as_percent_of_the_mean_size": 2.2, "mean_absolute_difference_in_changes_between_members_as_percent_of_their_mean_size": 10.0}}}, {"quantity": "the width of the film's window of self-limited growth up to 400 °C, in K (25 for each temperature in it)", "methods_and_checks": ["Our own mean-field simulations of thermal ALD on one face of the film, every 25 °C from 50 to 650 °C, with rate constants from plane-wave DFT: rev-vdW-DF2's structures and vibrations, and each functional's single points. Doses are 10 Pa of the precursor for 2 s and 100 Pa of each co-reactant for 10 s. optB88-vdW is close kin to rev-vdW-DF2, and RPBE has no dispersion, which can give a molecule a false barrier to landing. The model has only the film's own surface and buries free carbon only where a quantity says so, so it can miss the decomposition that ends a real window. It assumes that by-products never return, so that an uphill cycle can run, that a dose of Si or B limits itself, and that just one layer of a compound film can react in a cycle, and mixes freely. It also assumes that H and a co-reactant's own species don't crowd the precursor's, though in DFT's layers they do. Many windows rest on that, so a note gives rev-vdW-DF2's value with shared crowding where it differs. Each cycle has its own list of steps, whose choice can change a carbon-bearing precursor's growth hundreds of times, and decide whether there is any. A full layer can jam, since a step's products need their whole size in it, which can give a false lack of growth. Growth can be very sensitive to those sizes: making one residue 7% smaller cut one cycle's a hundredfold, and giving fragments that differ only in H their own sizes, in place of one, moved some onsets by over 200 K, in several functionals alike. Growth counts as the film's where it's near its composition, the precursor doesn't go on depositing with its residues, and no one foreign solid stays favoured, with over one atom a nm² of its foreign elements on the face, through all the doses (in unlimited growth, the precursor's) of the last cycle, or of most of the last ones where they swing. One usually is after some dose, so a real film may be impure. Growth doesn't count as self-limited where a longer dose of the precursor, or of a co-reactant with Al or Zn, was found to raise the deposit steeply, to several layers. All four functionals put every checked deposition from a halide, a carbonyl or RuO4 too far uphill, by about half of its enthalpy's mean size, so a lack of growth, or etching, may be false even where they agree. This model missed our pass mark against published processes (70% of each outcome right, and temperatures within 50 K, better than guessing their median and 75% in order). So did an earlier version, whose cases guided its changes. It ran at its own doses, on flat faces, and is fitted to no case, but wasn't built blind to any. Growth counted, self-limited or not, at any temperature that the paper tried, unless one foreign solid stayed favoured. The figures are rev-vdW-DF2's. Its new cases are too few for a pass. Of 6 processes that grew the metal, it grew it in 3, but all of those are just old cases with one more dose. In 6 that grew an oxide or a nitride, it grew no metal, but nothing else either. For 7 precursors, its temperatures of decomposition were a mean 219 K from the published ones (42% of the absolute temperature; +162 K with its sign), or 120 K (23%; +40 K) if their carbon can become graphite, against 85 K for guessing their median. Many of the published ones are only upper bounds, and one is disputed. On the old cases, which are no test of the changes, it grew the metal in 19 of the 24 that did (RPBE in 4, and rev-vdW-DF2 in 2 if every adsorbate crowds every other), and wrongly in 3 of the 11 that didn't. It was off by 78 K (16%; +58 K) in 18 lowest reported temperatures of growth, against 47 K for guessing, and by 267 K (50%; +255 K) in 8 of decomposition, or 126 K (24%; +37 K) with graphite, against 86 K. Temperatures outside 50 to 650 °C count as those ends, and without graphite 9 of the 15 precursors didn't decompose below 650 °C. Most of the processes that grew the metal burn the ligands of Ru, Rh or Ir, and none confirms the model's growth from a chloride, or of a silicide or an aluminide. The model also missed our pass mark on published processes for Co, Cu, Ni, Pt, W and four nitrides, with no silicide or aluminide among them. They were listed beforehand, but the model was then changed after runs on closely related cycles, and a few weren't calculated. In rev-vdW-DF2 it grew the metal in 13 of 15 that did (7 if every adsorbate crowds every other, and 4 in RPBE), though two of those were only a Cu precursor's own decomposition. The count stayed at 13 until more of nitrogen's steps were added, which made it 14, but that came after these results had been seen, so the gain is no test. It grew the metal in just 2 of 12 more that had been set aside as poorer tests. It grew a conducting nitride in 2 of 10 that did, and only from 450 °C. Of 28 that gave an oxide, another nitride or nothing, it wrongly grew the conductor in 11 (4 with that crowding), and nothing in 14. With O₂ or O₃ as the only co-reactant, all 12 processes of Co, Cu, Ni and W really gave oxides, but it gave the metal in 7. It was off by a mean 122 K (23% of the absolute temperature; +89 K with its sign) in 11 lowest reported temperatures of growth, most of all on the nitrides, against 79 K for guessing their median. In 11 temperatures of decomposition, many only bounds and none on Cu or Ni, it was off by 264 K (51%; +264 K), or 135 K (26%; +84 K) with graphite, against 66 K. Those figures count as 650 °C the 2 that didn't grow below that, and the 7 that didn't decompose (1 with graphite)."], "members": [{"member": "RuAl(100)", "note": "Any metal from the precursor by itself grows at this compound face's rates, though it would soon cover the face, so such growth may be false. The precursor's carbon has no sink in the model's main runs, so any that stays shuts the face, and limits the growth by assumption. A lack of deposition by the precursor alone, or a window's upper end, is therefore no sign that it's stable. In the other limit, if its carbon can also become graphite with no barrier, which may be too easy, the precursor alone first goes on depositing at 425 °C in rev-vdW-DF2. Only bare C atoms and chains become graphite, so any other fragments can jam the face, and delay that by over 100 K.", "rev-vdW-DF2": 0.0, "r²SCAN+rVV10": 0.0, "optB88-vdW": 0.0, "RPBE": 0.0}, {"member": "RuAl(110)", "note": "Any metal from the precursor by itself grows at this compound face's rates, though it would soon cover the face, so such growth may be false. The precursor's carbon has no sink in the model's main runs, so any that stays shuts the face, and limits the growth by assumption. A lack of deposition by the precursor alone, or a window's upper end, is therefore no sign that it's stable. In the other limit, if its carbon can also become graphite with no barrier, which may be too easy, the precursor alone first goes on depositing at 175 °C in rev-vdW-DF2. Only bare C atoms and chains become graphite, so any other fragments can jam the face, and delay that by over 100 K. At 350 to 400 °C in rev-vdW-DF2; 350 to 400 °C in r²SCAN+rVV10; 350 and 400 °C in optB88-vdW the cycles don't settle, but swing, and their mean is given. Such swings need the model's uniform layer, and may not be real.", "rev-vdW-DF2": 0.0, "r²SCAN+rVV10": 0.0, "optB88-vdW": 0.0, "RPBE": 0.0}], "agreement": {"margin": 25.0, "all methods but RPBE": {"on_each_member's_sign": {"agree": 0, "disagree": 0, "too_close_to_tell": 2}, "on_each_pair's_order": {"agree": 0, "disagree": 0, "too_close_to_tell": 1}}, "all methods": {"on_each_member's_sign": {"agree": 0, "disagree": 0, "too_close_to_tell": 2}, "on_each_pair's_order": {"agree": 0, "disagree": 0, "too_close_to_tell": 1}}, "r²SCAN+rVV10 against rev-vdW-DF2": {"on_each_member's_sign": {"agree": 0, "disagree": 0, "too_close_to_tell": 2}, "on_each_pair's_order": {"agree": 0, "disagree": 0, "too_close_to_tell": 1}, "mean_difference": 0.0, "mean_absolute_difference_as_percent_of_the_mean_size": null, "mean_absolute_difference_in_changes_between_members_as_percent_of_their_mean_size": null}, "optB88-vdW against rev-vdW-DF2": {"on_each_member's_sign": {"agree": 0, "disagree": 0, "too_close_to_tell": 2}, "on_each_pair's_order": {"agree": 0, "disagree": 0, "too_close_to_tell": 1}, "mean_difference": 0.0, "mean_absolute_difference_as_percent_of_the_mean_size": null, "mean_absolute_difference_in_changes_between_members_as_percent_of_their_mean_size": null}, "RPBE against rev-vdW-DF2": {"on_each_member's_sign": {"agree": 0, "disagree": 0, "too_close_to_tell": 2}, "on_each_pair's_order": {"agree": 0, "disagree": 0, "too_close_to_tell": 1}, "mean_difference": 0.0, "mean_absolute_difference_as_percent_of_the_mean_size": null, "mean_absolute_difference_in_changes_between_members_as_percent_of_their_mean_size": null}}}]}